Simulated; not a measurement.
{"subject": "Segregation of B to the (10-13)[1-210] symmetric tilt boundary of Ru (hcp)", "series": ["Guests at the (10-13)[1-210] symmetric tilt boundary of Ru (hcp), in which the guest changes", "B at the grain boundaries of Ru (hcp), in which the boundary changes", "B at the (10-13)[1-210] symmetric tilt boundary of hcp metals, in which the host changes"], "method": "Plane-wave PAW r²SCAN, at a cutoff of 450 eV, with no spin–orbit coupling, zero-point energy or entropy. The periodic cell has 132 sites and one guest for every 0.67 nm² of the boundary, 8.1 Å from its images. Its size is fixed, and its second boundary, whose atoms are held, is 13.5 Å away. The learned potential PET-MAD proposed forms at the boundary from 62 starts. r²SCAN relaxed 3 of those forms, mostly the likeliest to be lowest. The perfect crystal, in a cell of 96 sites, was searched likewise. The starts had the guest both on sites and in holes, and an atom that it replaces goes to the perfect crystal. A guest beside a vacancy wasn't tried, and a large one may lie lower there. Relaxations ran to 0.015 eV/Å, looser than the program's default, on 6 k-points with a Gaussian smearing of 0.25 eV. Each energy is a single point on 30 k-points, at a smearing of 0.15 eV, with a search for lower electronic states, extrapolated to no smearing. In those the program solves a few k-points and interpolates to the rest, which isn't its default, and the search's trials take a coarser mesh. The other cells' meshes are about as dense. The other methods are such single points on r²SCAN's lowest structures, scaled to their own volume of Ru: PBEsol (360 eV, lengths × 0.9954) and RPBE (360 eV, lengths × 1.0116). Neighbours are an element's atoms up to 1.25 times as far as its nearest. A segregation energy is a form's energy less that of the guest's lowest form in the perfect crystal, so a negative one means that the boundary binds it. Whether the guest would dissolve or precipitate isn't tested.", "known_errors": "In our tests on 14 cases in metals, twice the area moved the lowest segregation energy by 0.04 eV on average (6% of the mean size, and at most 0.20 eV), and the change in the work of separation by 0.05 eV on average (5% of the mean size, and at most 0.39 eV). Harder searches on other potentials found a form over 0.05 eV lower, in the bulk or at the boundary, in none of 40 random cases, and on the faces in 1 of 40.", "lab_check": "This sort missed its lab check, of segregation energies in metals. Differences between guests' enthalpies in one metal were off by 0.43 eV, or 139% of their measured size. The median of three of our higher-energy boundaries stood for a polycrystal. Ours is the lowest site's energy at 0 K, while a measurement is made hot, and averages over many sites.", "clean_boundary": {"method": "r²SCAN", "crystal": "hcp", "disorientation_deg": 62.47, "energy_J_m2": 0.772, "excess_volume_A": 0.11, "work_of_separation_J_m2": 5.85, "roomiest_hole_radius_A": 2.06, "roomiest_hole_radius_in_the_bulk_A": 1.89, "repeat_in_coincidence_cells": 1, "found_by": "A search of 1,768 trials on interatomic potentials, ranked by the learned PET-MAD, varied the grains' slide, the boundary's number of atoms and its repeat, at the crystal's composition. r²SCAN relaxed the lowest candidates, and this is the lowest of those that ended soundly, or the simplest that ties with it."}, "in_the_perfect_crystal": [{"form": "interstitial", "r²SCAN": {"nearest_site_of_the_clean_cell_A": 1.89, "guest_to_neighbours_A": {"Ru": [2.02, 2.02, 2.02, 2.02, 2.02, 2.02]}, "guest_Voronoi_volume_A3": 8.2, "largest_move_of_the_host_A": 0.13, "guest_Bader_charge_e": -0.12}}, {"form": "in place of Ru", "r²SCAN": {"site_without_the_guest": {"neighbours": "12 Ru at a mean 2.67 Å", "Voronoi_volume_A3": 13.5}, "guest_off_that_site_A": 0.63, "guest_to_neighbours_A": {"Ru": [2.19, 2.19, 2.45, 2.46, 2.48, 2.48]}, "guest_Voronoi_volume_A3": 12.8, "largest_move_of_the_host_A": 0.06, "guest_Bader_charge_e": -0.16, "above_the_lowest_eV": 1.07}}], "at_the_boundary": [{"form": "interstitial, on the plane", "such_places_per_nm2": 4.5, "r²SCAN": {"nearest_site_of_the_clean_cell_A": 2.04, "guest_to_neighbours_A": {"Ru": [2.11, 2.11, 2.14, 2.14, 2.14, 2.14, 2.58, 2.59]}, "guest_Voronoi_volume_A3": 9.0, "largest_move_of_the_host_A": 0.07, "guest_Bader_charge_e": -0.17, "segregation_energy_eV": -1.98}}, {"form": "interstitial, 1.2 Å from the plane", "such_places_per_nm2": 9.0, "r²SCAN": {"nearest_site_of_the_clean_cell_A": 1.83, "guest_to_neighbours_A": {"Ru": [2.0, 2.0, 2.03, 2.04, 2.04, 2.04]}, "guest_Voronoi_volume_A3": 8.4, "largest_move_of_the_host_A": 0.17, "guest_Bader_charge_e": -0.1, "segregation_energy_eV": -0.36}}], "lowest_form": {"segregation_energy_eV": {"r²SCAN": -1.98, "PBEsol": -2.07, "RPBE": -1.81}, "agreement": "The methods agree on the sign. In r²SCAN, PBEsol and RPBE the boundary binds the guest. They span 0.26 eV, or 13% of the largest."}, "cohesion": {"method": "The cell is parted at the weakest cut that was found for the clean boundary (others may be as weak) by 13 Å of vacuum, with a dipole correction, and relaxed. The change in the work of separation is the guest's energy on the faces less that in its lowest form at the boundary (Rice and Wang's measure), so a positive one strengthens it and a negative one embrittles it. This is ideal brittle parting, with no plasticity, and it matters only as far as the guest gathers there. r²SCAN relaxed 3 of the potential's forms on the faces.", "lab_check": "This sort passed its lab check, of the sign of a guest's effect on cohesion in metals. Most of those measurements are loose, and the size of the change is unchecked.", "doubts": ["Some of these results are doubtful; see the notes after them."], "with_the_guest_in_its_lowest_form_on_or_just_under_either_face": {"form": "added, 0.2 Å beyond the outermost plane of a face", "r²SCAN": {"guest_to_neighbours_A": {"Ru": [2.08, 2.09, 2.11, 2.11]}, "largest_move_of_the_host_A": 0.07, "guest_Bader_charge_e": -0.14, "change_in_work_function_eV": 0.13, "segregation_energy_eV": -1.88}, "change_in_work_of_separation_eV_per_guest": {"r²SCAN": 0.11, "PBEsol": 0.16, "RPBE": 0.19}, "at_this_coverage": {"r²SCAN": {"J_m2": 0.03, "percent_of_the_clean_work": 0.5}}, "agreement": "The methods agree on the sign. In r²SCAN, PBEsol and RPBE it raises the work of separation of the boundary. They span 0.08 eV, or 42% of the largest."}, "with_the_guest_left_where_that_cut_finds_it": "the same form", "notes_on_the_results": {"doubts": ["In r²SCAN, on the faces, the cell without the guest is magnetic, which may be an artefact."]}}, "structure": {"about": "The lowest form at the boundary, relaxed in r²SCAN, in Å, from the guest outwards. The boundary is normal to z.", "cell": [[8.112, 0.0, 0.0], [4.056, 8.217, 0.0], [0.0, 0.0, 26.949]], "atoms": "B 0.00 0.00 0.00; Ru 1.39 -1.59 0.00; Ru -1.40 -1.58 0.00; Ru -1.39 0.96 -1.31; Ru 1.39 0.96 -1.31; Ru -1.39 0.96 1.31; Ru 1.39 0.96 1.31; Ru 0.00 -1.08 -2.35; Ru 0.00 -1.08 2.35; Ru 0.00 2.90 0.00; Ru 0.00 -3.48 -1.34; Ru 0.00 -3.49 1.34; Ru -2.71 -1.08 -2.34; Ru -2.71 -1.08 2.34; Ru 2.72 -1.08 -2.34; Ru 2.72 -1.08 2.34; Ru 0.00 2.71 -2.64; Ru 0.00 2.71 2.64; Ru 2.70 2.88 0.00; Ru -1.36 0.67 -3.86; Ru 1.36 0.67 -3.86; Ru -1.36 0.67 3.86; Ru 1.36 0.67 3.86; Ru -4.06 -1.54 0.00; Ru 4.06 0.95 1.27; Ru 4.06 0.95 -1.27; Ru -2.71 -3.49 -1.34; Ru -2.71 -3.49 1.34; Ru 2.72 2.72 -2.64; Ru 2.72 2.72 2.64; Ru -1.35 -3.08 -3.58; Ru 1.35 -3.08 -3.58; Ru -1.35 -3.08 3.58; Ru 1.35 -3.08 3.58; Ru 0.00 -1.32 -5.01; Ru 0.00 -1.32 5.01; Ru 4.06 0.68 -3.85; Ru 4.06 0.68 3.85; Ru 2.71 -1.32 -5.01; Ru -2.71 -1.32 -5.01; Ru 2.70 -1.32 5.01; Ru -2.71 -1.32 5.01; Ru -1.35 3.13 -4.83; Ru 1.36 3.13 -4.83; Ru -1.35 3.13 4.83; Ru 1.35 3.13 4.83; Ru 5.41 2.88 0.00; Ru 0.00 1.12 -6.05; Ru 0.00 1.12 6.05; Ru -4.06 -3.08 -3.59; Ru -4.06 -3.09 3.59; Ru -5.40 -3.49 -1.34; Ru -5.40 -3.49 1.34; Ru 5.39 2.72 -2.64; Ru 5.39 2.72 2.64; Ru -2.70 1.12 -6.04; Ru 2.71 1.12 -6.04; Ru -2.70 1.12 6.05; Ru 2.71 1.12 6.05; Ru 4.06 3.13 -4.84; Ru 4.06 3.13 4.84; Ru -1.35 -3.31 -6.23; Ru 1.35 -3.31 -6.23; Ru -1.35 -3.31 6.24; Ru 1.35 -3.31 6.24; Ru -1.35 -0.88 -7.25; Ru 1.35 -0.88 -7.25; Ru -1.35 -0.87 7.26; Ru 1.35 -0.87 7.26; Ru 1.35 2.91 -7.45; Ru -1.35 2.91 -7.45; Ru -1.35 2.90 7.45; Ru 1.35 2.90 7.45; Ru -4.06 -3.31 -6.24; Ru -4.06 -3.32 6.24; Ru -4.06 -0.88 -7.25; Ru -4.06 -0.87 7.26; Ru 0.00 0.90 -8.66; Ru 0.00 0.90 8.67; Ru 0.00 -2.87 -8.48; Ru 0.00 -2.86 8.48; Ru 4.06 2.91 -7.45; Ru 4.06 2.91 7.46; Ru 2.70 0.90 -8.66; Ru -2.71 0.90 -8.66; Ru 2.70 0.90 8.67; Ru -2.70 0.90 8.67; Ru -2.70 -2.87 -8.48; Ru -2.70 -2.87 8.48; Ru 1.35 -1.10 -9.90; Ru -1.35 -1.11 -9.90; Ru -1.35 -1.11 9.91; Ru 1.35 -1.11 9.91; Ru 0.00 3.36 -9.64; Ru 0.00 3.36 9.64; Ru -5.41 -2.87 -8.48; Ru -5.41 -2.87 8.48; Ru 2.70 3.36 -9.64; Ru 2.70 3.36 9.64; Ru -4.06 -1.10 -9.90; Ru -4.06 -1.10 9.91; Ru -1.35 1.33 -10.86; Ru 1.35 1.33 -10.86; Ru -1.35 1.33 10.86; Ru 1.35 1.34 10.86; Ru 5.41 3.36 -9.64; Ru 5.41 3.36 9.64; Ru 0.00 -3.12 -11.15; Ru 0.00 -3.12 11.16; Ru 4.06 1.33 -10.86; Ru 4.06 1.33 10.86; Ru -2.71 -3.12 -11.15; Ru -2.71 -3.12 11.16; Ru 0.00 -0.72 -12.14; Ru 0.00 -0.72 12.14; Ru -2.70 -0.72 -12.14; Ru 2.70 -0.72 -12.14; Ru -2.70 -0.72 12.14; Ru 2.70 -0.72 12.14; Ru 0.00 3.08 -12.22; Ru 0.00 3.08 12.22; Ru -5.41 -3.12 -11.15; Ru -5.41 -3.12 11.16; Ru 2.70 3.08 -12.22; Ru 2.70 3.08 12.22; Ru -1.35 1.11 -13.47; Ru 1.35 1.11 -13.47; Ru 5.41 3.08 -12.22; Ru 5.41 3.08 12.22; Ru -1.35 -2.66 -13.47; Ru 1.35 -2.66 -13.47; Ru 4.06 1.11 -13.47; Ru -4.06 -2.66 -13.47"}, "run_times": ["relaxations with the learned potential PET-MAD, which propose the guest's sites, 3 runs (96 to 132 atoms): 93 to 243 s each on 16 vCPUs (AMD EPYC).", "r²SCAN relaxation, 9 runs (96 to 133 atoms): 79 to 458 s each on 8 vCPUs (AMD EPYC).", "r²SCAN single point, with a search for lower electronic states, in the DFT code, 3 runs (96 to 97 atoms): 659 to 976 s each on 8 vCPUs (AMD EPYC).", "PBEsol stresses of the perfect crystal, for its lattice, in the DFT code (2 atoms): 13 s on 16 vCPUs (AMD EPYC).", "PBEsol single point, with a search for lower electronic states, in the DFT code, 2 runs (96 to 97 atoms): 295 to 452 s each on 8 vCPUs (AMD EPYC).", "RPBE stresses of the perfect crystal, for its lattice, in the DFT code (2 atoms): 13 s on 16 vCPUs (AMD EPYC).", "RPBE single point, with a search for lower electronic states, in the DFT code, 2 runs (96 to 97 atoms): 255 to 383 s each on 8 vCPUs (AMD EPYC).", "r²SCAN single point, with a search for lower electronic states, in the DFT code, 3 runs (132 to 133 atoms): 702 to 970 s each on 16 vCPUs (AMD EPYC).", "PBEsol single point, with a search for lower electronic states, in the DFT code (133 atoms): 354 s on 16 vCPUs (AMD EPYC).", "PBEsol single point, with a search for lower electronic states, in the DFT code, 3 runs (132 to 133 atoms): 26 to 41 s each on one H200.", "RPBE single point, with a search for lower electronic states, in the DFT code (133 atoms): 498 s on 16 vCPUs (AMD EPYC).", "RPBE single point, with a search for lower electronic states, in the DFT code, 3 runs (132 to 133 atoms): 26 to 43 s each on one H200.", "r²SCAN relaxation, 2 runs (132 to 133 atoms): 13 s each on one H200.", "r²SCAN relaxation, 2 runs (133 atoms): 313 to 329 s each on 16 vCPUs (AMD EPYC).", "r²SCAN single point, with a search for lower electronic states, in the DFT code, 2 runs (132 to 133 atoms): 137 to 282 s each on one H200."]}